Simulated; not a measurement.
{"formula": "LaIrCN", "space_group": "P4/nmm", "property": "Bader charges", "method": {"name": "r²SCAN, with Bader's analysis of the density", "program": "our DFT code", "known_error": "In our tests on over 100 crystals, our DFT code's and VASP's mean charges of an element differed by 0.01 e in the median, and by about 0.3 e at most, in perchlorates, where our DFT code's match a calculation with all the electrons."}, "notes": ["A Bader charge is not an oxidation state: in a salt it's usually smaller, and in an alloy it also counts how the atoms share the space.", "Our own script averages the atoms' charges, and gives any maximum of the density on a bond between two like atoms of a non-metal or metalloid to those atoms.", "Electrons between the atoms, as in an electride, count as an atom's unless the density has a maximum there.", "The values leave out spin–orbit coupling."], "values": {"mean_charges_e": {"La": 1.69, "Ir": -0.12, "C": 0.02, "N": -1.59}, "mean_basin_volumes_Å3": {"La": 19.1, "Ir": 15.9, "C": 6.9, "N": 13.2}}, "structure": {"origin_choice": 2, "cell": {"a": 3.811, "c": 7.603}, "sites": [["La", "2c", 0.25, 0.25, 0.3279], ["Ir", "2a", 0.75, 0.25, 0], ["C", "2c", 0.25, 0.25, 0.8459], ["N", "2c", 0.25, 0.25, 0.6647]], "relaxed_in": "r²SCAN", "starting_structure": "a guess, made by putting other elements into a known structure and scaling its cell"}, "ground_state": {"method": "r²SCAN", "program": "our DFT code", "energy_above_hull_meV_per_atom": 192, "magnetic_order": "none"}, "run_times": {"this_property": ["Our DFT code, r²SCAN single point with Bader charges (8 atoms, 810 k-points): 17 s on 4 vCPUs (AMD EPYC)."]}}